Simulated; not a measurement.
{"formula": "LuCu2O4", "space_group": "C2/c", "property": "effective masses", "method": {"name": "r²SCAN without spin–orbit coupling or phonons, as the bare bands' conductivity masses, averaged over each edge's carriers at 300 K", "program": "The DFT code and BoltzTraP2 26.3.1"}, "notes": ["A carrier's mass is the harmonic mean over directions.", "The distance to the next band is the least at one k-point, among the states within 0.1 eV of the edge.", "r²SCAN puts lutetium's filled 4f level too high, so it may form the valence top here or mix into it, where a real crystal's doesn't.", "The moments are held in their order, which a real crystal may have lost at 300 K. Another order, even of nearly the same energy, can halve or double a heavy mass.", "Coordinates of k are in the reciprocal axes of the conventional cell.", "The remaining notes are on the crystal's structure and ground state.", "r²SCAN can choose the wrong magnetic order, or give one to a crystal that really has none."], "caution": "Some of these results are doubtful; see the notes after them.", "structure": {"cell": {"a": 7.744, "b": 9.488, "c": 5.533, "beta": 133.65}, "sites": [["Lu", "4e", 0, 0.3752, 0.25], ["Cu", "4a", 0, 0, 0], ["Cu", "4c", 0.25, 0.25, 0], ["O", "8f", 0.1561, 0.1793, 0.2026], ["O", "8f", 0.2055, 0.4259, 0.0966]], "relaxed_in": "r²SCAN", "starting_structure": "a guess, made by putting other elements into another crystal's structure, and relaxing or resizing it with learned potentials"}, "values": {"electron_mass_mₑ": 1.2, "electron_masses_by_direction_mₑ": {"at 17° from c": 0.69, "along b": 1.1, "at 17° from the normal to the bc plane": 7.2}, "electron_density_of_states_mass_mₑ": 1.6, "effective_density_of_conduction_states_at_300_K_per_cm3": 5.1e+19, "conduction_bottom_at": "zone-boundary point k = (0, 1, 0)", "distance_to_the_next_conduction_band_of_its_spin_eV": 0.49, "hole_mass_mₑ": 4.7, "hole_masses_by_direction_mₑ": {"along b": 3.2, "at 13° from the normal to the bc plane": 4.1, "at 13° from c": 12}, "hole_density_of_states_mass_mₑ": 7.6, "effective_density_of_valence_states_at_300_K_per_cm3": 5.3e+20, "valence_top_at": "near k = (0.31, 0.77, −0.04)", "distance_to_the_next_valence_band_of_its_spin_eV": 0.85}, "ground_state": {"method": "r²SCAN", "program": "dft", "energy_above_hull_meV_per_atom": 0, "magnetic_order": "antiferromagnetic"}, "notes_on_the_results": {"notes": ["The gap of these bands, 0.37 eV, is well under HSE06's, 1.83, but HSE06 can overstate the gaps of such compounds, so either may be the nearer.", "The real crystal may be a metal, without these band edges.", "The remaining notes are on the crystal's structure and ground state.", "Without a U, the gap in r²SCAN of a compound with moments on an open d shell can be several times too narrow."], "on_the_method": {"known_error": "We have no test on magnets or on bands as narrow as its holes', whose masses depend strongly on the functional, and whose real carriers often hop as small polarons."}}, "run_times": {"this_property": ["r²SCAN single point with band energies, 6 runs (14 atoms, 245 k-points, spin-polarised): from 44 s (bands at 1 k-point) to 1.8 min (bands at 262 k-points) on 16 vCPUs, summing to 7.0 min.", "BoltzTraP2, band interpolation and Boltzmann transport (14 atoms, 6 bands, 693 irreducible k-points): 19 s on 4 vCPUs (AMD EPYC).", "Together these used 1.9 vCPU-hours."]}}